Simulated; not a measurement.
{"material": "C2/m As₂Te₃(201) on P4/nmm NaMgAs(001)", "family": "junctions of semiconductors and insulators", "design": {"substrate": "NaMgAs", "film": "As2Te3", "fit": 1}, "method": "One abrupt interface between two stoichiometric slabs in vacuum, at 0 K, with the film strained to the substrate. Indices are on the axes of each space group's standard setting. Each crystal was relaxed beforehand in r²SCAN+rVV10 in VASP. The learned potential PET-MAD ranked its faces and endings, and with D3 chose the arrangement, and but for magnetic metals and some other magnets set the film's thinning and inner displacements and each slab's far face, which DFT holds as they are. r²SCAN+rVV10 in our DFT code (PAW, 480 eV, dipole correction) relaxed up to 6 Å on each side of the interface, and the same atoms of each slab alone, for up to three pairs of endings. The values are those of the pair with the highest work of separation less the cost of its two cuts, which is the potential's less what the bare slabs gain in DFT. Band edges are those of the unstrained bulk crystals in HSE06, plus any spin–orbit shift from r²SCAN in VASP, lined up by the atoms' potentials in each slab's middle, and followed to the interface along any field there.", "check_against_measurements": {"summary": "The valence offsets were compared with published measurements on 103 pairs, whatever face was measured, and the conduction offsets on 40, many of them derived from measured gaps. They were 0.91 and 0.93 eV off (root mean square). Half of the valence offsets were within 0.38 eV, but 19 missed by over 1 eV, and the worst by 3.9 eV. Sorted afterwards, those with a face that is said to be made neutral by a partly filled plane, or with a warning of a field, did no better than predicting no change, and those with a gap of over 6 eV were about 1.2 eV off. The work and the dipole are unchecked. About a fifth of the library was added after this comparison: most of its magnets, ordered alloys and semimetals, every crystal of over 24 atoms, and those with Pr, Nd or a noble gas.", "properties": {"valence offset": {"bar": "missed, with a mean error in a change of 0.92 eV, against a bar of 0.35 and 1.76 for predicting no change", "least_change_taken_as_resolved": "0.95 eV"}, "conduction offset": {"bar": "missed, with a mean error in a change of 0.70 eV, against a bar of 0.35 and 1.42 for predicting no change", "least_change_taken_as_resolved": "0.95 eV"}}}, "known_limit": "Our DFT code often warns that a k-mesh, which is shifted off Γ, lacks the crystal's symmetry. For 107 bulk crystals with that warning, the HSE06 gaps were within 0.1 eV of VASP's. Its effect on the slabs is untested.", "warnings": ["Spin–orbit coupling may close or invert As₂Te₃'s gap, which these edges don't allow for, so they may be out by a few tenths of an eV.", "Nothing tests how far the two crystals would react in time, or whether this interface could be grown. Other faces, endings or oxygen contents can give very different values."], "substrate": {"formula": "NaMgAs", "space_group": "P4/nmm", "lattice_lengths_A": [4.365, 4.365, 7.084], "face": "(001)", "cells_in_the_ending": 1, "outer_planes_before_relaxing": "Na, As at 1.0 Å, Mg₂ at 2.6 Å", "on_the_relaxed_bare_face": "each element's outermost atom lies at a depth of 0.0 Å for Na, 0.9 Å for As and 2.5 Å for Mg", "hse06_gap_eV": 1.76, "r2scan_rvv10_gap_without_spin_orbit_coupling_eV": 1.73, "spin_orbit_coupling_included": true, "bare_ionisation_energy_eV": 3.2, "bare_electron_affinity_eV": 1.44}, "film": {"formula": "As2Te3", "space_group": "C2/m", "lattice_lengths_A": [14.653, 4.022, 10.022], "face": "(201)", "cells_in_the_ending": 1, "outer_planes_before_relaxing": "Te, Te at 0.6 Å, AsTe at 1.3 Å, As at 1.9 Å", "on_the_relaxed_bare_face": "each element's outermost atom lies at a depth of 0.0 Å for Te and 1.5 Å for As", "note": "The lattice lengths are the unstrained crystal's, and the bare levels the strained film's.", "hse06_gap_eV": 0.67, "r2scan_rvv10_gap_without_spin_orbit_coupling_eV": 0.57, "spin_orbit_coupling_included": true, "bare_ionisation_energy_eV": 5.03, "bare_electron_affinity_eV": 4.37}, "fit": "3 cells of As₂Te₃(201) on 8 of NaMgAs(001), with [010] along [1-10], in 152.5 Å² and 264 atoms; the film is strained by +2.3% and −4.2% in the plane and −0.1% along its normal", "values": {"valence_offset_eV": -0.49, "conduction_offset_eV": -1.58, "work_of_separation_J_per_m2": 0.3, "shortest_distance_across_A": 2.99, "interface_dipole_eV": 1.35, "alignment": "staggered (type II), with the lower conduction edge in As₂Te₃ and the higher valence edge in NaMgAs"}, "standard_errors": {}, "definitions": {"valence_offset_eV": "The film's valence edge less the substrate's.", "conduction_offset_eV": "The film's conduction edge less the substrate's.", "work_of_separation_J_per_m2": "The energy to part the interface into two relaxed slabs, with the film still strained.", "shortest_distance_across_A": "The shortest distance between an atom of the substrate and one of the film.", "interface_dipole_eV": "How far joining raises the film's levels against the substrate's, from where a common vacuum level puts them."}, "search": ["the learned potential PET-MAD, with D3's dispersion, relaxed 32 placings, and has a work of separation of 0.46 J/m² for this one", "NaMgAs ends, before relaxing and in one cell of its face, in Na, As at 1.0 Å, Mg₂ at 2.6 Å", "As₂Te₃ ends, before relaxing and in one cell of its face, in Te, Te at 0.6 Å, AsTe at 1.3 Å, As at 1.9 Å"], "other_endings": [], "bonding": "shortest distance across 2.99 Å (Te–Na, the film's atom first); contacts within 1.17 times their covalent radii and 0.7 Å of both atoms' shortest: Te–Na 6.6 per nm² at 2.99–3.53 Å", "structure": {"cell_A": [[-8.731, 8.731, 0.0], [-4.365, -13.096, 0.0], [0.0, 0.0, 56.0]], "symbols": "Na As Mg Mg As Na Na As Mg Mg As Na Na As Mg Mg As Na Na As Mg Mg As Na Na As Mg Mg As Na Na As Mg Mg As Na Na As Mg Mg As Na Na As Mg Mg As Na Na As Mg Mg As Na Na As Mg Mg As Na Na As Mg Mg As Na Na As Mg Mg As Na Na As Mg Mg As Na Na As Mg Mg As Na Na As Mg Mg As Na Na As Mg Mg As Na Na As Mg Mg As Na Na As Mg Mg As Na Na As Mg Mg As Na Na As Mg Mg As Na Na As Mg Mg As Na Na As Mg Mg As Na Na As Mg Mg As Na Na As Mg Mg As Na Te Te As Te As As Te As Te Te Te Te As Te As As Te As Te Te Te Te As Te As As Te As Te Te Te Te As Te As As Te As Te Te Te Te As Te As As Te As Te Te Te Te As Te As As Te As Te Te Te Te As Te As As Te As Te Te Te Te As Te As As Te As Te Te Te Te As Te As As Te As Te Te Te Te As Te As As Te As Te Te Te Te As Te As As Te As Te Te Te Te As Te As As Te As Te Te", "substrate_atoms": 144, "positions_from_the_learned_potential_A": [[-8.74, -2.18, 6.73], [-6.56, -4.36, 7.66], [-8.74, -4.37, 9.21], [-6.56, -2.18, 9.21], [-8.74, -2.18, 10.74], [-6.55, -4.37, 11.76], [-8.73, -2.18, 13.67], [-6.55, -4.37, 14.71], [-8.73, -4.37, 16.25], [-6.55, -2.18, 16.25], [-8.73, -2.18, 17.8], [-6.55, -4.37, 18.84], [-8.73, -2.18, 20.75], [-6.56, -4.37, 21.74], [-8.74, -4.36, 23.29], [-6.55, -2.19, 23.3], [-8.73, -2.19, 24.8], [-6.57, -4.66, 25.86], [-8.74, 2.19, 6.73], [-6.56, 0.0, 7.66], [-8.74, -0.0, 9.21], [-6.56, 2.18, 9.21], [-8.74, 2.18, 10.74], [-6.55, -0.0, 11.76], [-8.73, 2.18, 13.67], [-6.55, -0.0, 14.71], [-8.73, 0.0, 16.25], [-6.55, 2.18, 16.25], [-8.73, 2.18, 17.8], [-6.55, -0.0, 18.84], [-8.73, 2.18, 20.75], [-6.55, 0.0, 21.74], [-8.73, 0.0, 23.31], [-6.56, 2.18, 23.31], [-8.74, 2.22, 24.8], [-6.47, -0.06, 25.95], [-8.74, 6.55, 6.73], [-6.56, 4.37, 7.66], [-8.74, 4.36, 9.21], [-6.56, 6.55, 9.21], [-8.74, 6.55, 10.74], [-6.55, 4.37, 11.76], [-8.73, 6.55, 13.67], [-6.55, 4.37, 14.71], [-8.73, 4.37, 16.25], [-6.55, 6.55, 16.25], [-8.73, 6.55, 17.8], [-6.55, 4.37, 18.84], [-8.73, 6.55, 20.75], [-6.54, 4.36, 21.73], [-8.72, 4.36, 23.26], [-6.54, 6.54, 23.27], [-8.73, 6.57, 24.78], [-6.56, 4.34, 26.01], [-4.37, -6.54, 6.73], [-10.92, 0.0, 7.66], [-4.38, -8.73, 9.21], [-2.19, -6.55, 9.21], [-4.37, -6.55, 10.74], [-10.91, 0.0, 11.76], [-4.37, -6.55, 13.67], [-10.91, 0.0, 14.71], [-4.37, -8.73, 16.25], [-2.18, -6.55, 16.25], [-4.37, -6.55, 17.8], [-10.91, 0.0, 18.84], [-4.37, -6.55, 20.75], [-10.92, 0.0, 21.74], [-4.4, -8.75, 23.25], [-2.19, -6.54, 23.28], [-4.4, -6.58, 24.76], [-11.09, 0.11, 25.88], [-4.37, -2.18, 6.73], [-2.19, -4.36, 7.66], [-4.38, -4.37, 9.21], [-2.19, -2.18, 9.21], [-4.37, -2.18, 10.74], [-2.18, -4.37, 11.76], [-4.37, -2.18, 13.67], [-2.18, -4.37, 14.71], [-4.37, -4.37, 16.25], [-2.18, -2.18, 16.25], [-4.37, -2.18, 17.8], [-2.18, -4.37, 18.84], [-4.37, -2.18, 20.75], [-2.18, -4.36, 21.73], [-4.37, -4.37, 23.28], [-2.19, -2.16, 23.23], [-4.33, -2.18, 24.77], [-2.01, -4.1, 25.78], [-4.37, 2.19, 6.73], [-2.19, 0.0, 7.66], [-4.38, -0.0, 9.21], [-2.19, 2.18, 9.21], [-4.37, 2.18, 10.74], [-2.18, 0.0, 11.76], [-4.37, 2.18, 13.67], [-2.18, 0.0, 14.71], [-4.37, 0.0, 16.25], [-2.18, 2.18, 16.25], [-4.37, 2.18, 17.8], [-2.18, 0.0, 18.84], [-4.37, 2.18, 20.75], [-2.19, 0.02, 21.71], [-4.37, 0.0, 23.28], [-2.2, 2.17, 23.3], [-4.37, 2.17, 24.85], [-2.16, 0.01, 26.0], [-8.74, -6.54, 6.73], [-6.56, -8.73, 7.66], [-4.38, 4.36, 9.21], [-6.56, -6.55, 9.21], [-8.74, -6.55, 10.74], [-6.55, -8.73, 11.76], [-8.73, -6.55, 13.67], [-6.55, -8.73, 14.71], [-4.37, 4.37, 16.25], [-6.55, -6.55, 16.25], [-8.73, -6.55, 17.8], [-6.55, -8.73, 18.84], [-8.73, -6.55, 20.75], [-6.58, -8.76, 21.72], [-4.38, 4.35, 23.31], [-6.58, -6.59, 23.25], [-8.76, -6.56, 24.8], [-6.52, -8.8, 26.04], [-4.37, -10.91, 6.73], [-10.92, -4.36, 7.66], [-0.01, -0.0, 9.21], [-10.92, -2.18, 9.21], [-4.37, -10.91, 10.74], [-10.91, -4.37, 11.76], [-4.37, -10.91, 13.67], [-10.91, -4.37, 14.71], [0.0, 0.0, 16.25], [-10.91, -2.18, 16.25], [-4.37, -10.91, 17.8], [-10.91, -4.37, 18.84], [-4.37, -10.91, 20.75], [-10.92, -4.36, 21.73], [-0.01, 0.01, 23.25], [-10.91, -2.18, 23.3], [-4.38, -10.93, 24.79], [-11.05, -4.43, 25.85], [-7.36, -6.94, 49.27], [-3.52, -6.0, 48.73], [-11.83, -5.6, 47.9], [-2.52, -2.07, 47.97], [-5.23, -7.71, 47.44], [-4.52, -4.09, 46.88], [-4.23, -12.54, 46.2], [-9.55, 5.44, 46.2], [-6.2, -5.78, 45.58], [-2.45, -4.93, 44.98], [-1.77, -1.33, 43.66], [-11.08, -4.84, 43.01], [-3.41, -2.97, 42.42], [-4.3, -6.83, 42.24], [-8.42, 6.55, 41.74], [-6.26, -8.73, 41.18], [-1.65, -4.09, 40.66], [-5.47, -5.03, 40.47], [-0.7, -0.26, 39.91], [-7.1, -6.69, 39.26], [-3.45, -5.92, 37.98], [-2.57, -2.15, 37.33], [-5.09, -7.56, 36.75], [-11.8, -5.6, 36.57], [-4.28, -3.86, 36.06], [-9.4, 5.6, 35.5], [-6.24, -5.77, 34.98], [-4.24, -12.53, 34.8], [-2.38, -4.85, 34.23], [-1.51, -1.1, 33.58], [-11.03, -4.79, 32.21], [-4.36, -6.84, 31.69], [-8.3, 6.68, 30.94], [-3.39, -2.99, 31.16], [-6.03, -8.52, 30.36], [-5.3, -4.87, 29.91], [-0.74, -0.31, 29.16], [-1.59, -4.11, 29.47], [-7.01, -6.56, 28.52], [-3.17, -5.65, 28.05], [-4.45, -9.85, 49.27], [-9.34, -0.18, 48.73], [-8.92, -8.51, 47.9], [-8.34, 3.75, 47.97], [-11.05, -1.89, 47.44], [-10.35, 1.73, 46.88], [-10.05, -6.72, 46.2], [-6.63, 2.53, 46.2], [-3.29, -8.69, 45.58], [-8.27, 0.89, 44.98], [-7.59, 4.49, 43.66], [-8.17, -7.75, 43.01], [-9.23, 2.85, 42.42], [-10.12, -1.01, 42.24], [-5.51, 3.64, 41.74], [-12.08, -2.91, 41.18], [-7.47, 1.73, 40.66], [-11.29, 0.79, 40.47], [-6.52, 5.56, 39.91], [-4.19, -9.6, 39.26], [-9.27, -0.1, 37.98], [-8.39, 3.67, 37.33], [-10.91, -1.74, 36.75], [-8.89, -8.51, 36.57], [-10.1, 1.96, 36.06], [-6.49, 2.69, 35.5], [-3.33, -8.68, 34.98], [-10.06, -6.71, 34.8], [-8.2, 0.97, 34.23], [-7.33, 4.72, 33.58], [-8.09, -7.71, 32.22], [-10.24, -1.0, 31.75], [-5.34, 3.77, 30.95], [-9.23, 2.85, 31.18], [-11.81, -2.7, 30.36], [-11.13, 0.93, 29.93], [-6.55, 5.51, 29.18], [-7.42, 1.82, 29.48], [-4.07, -9.5, 28.51], [-8.86, 0.14, 28.11], [-10.27, -4.03, 49.27], [-6.43, -3.09, 48.73], [-6.01, -11.42, 47.9], [-5.43, 0.84, 47.97], [-8.14, -4.8, 47.44], [-7.44, -1.18, 46.88], [-7.14, -9.63, 46.2], [-3.72, -0.38, 46.2], [-9.11, -2.87, 45.58], [-5.36, -2.02, 44.98], [-4.68, 1.58, 43.66], [-5.26, -10.66, 43.01], [-6.32, -0.06, 42.42], [-7.21, -3.92, 42.24], [-2.6, 0.73, 41.74], [-9.17, -5.82, 41.18], [-4.56, -1.18, 40.66], [-8.38, -2.12, 40.47], [-3.61, 2.65, 39.91], [-10.01, -3.78, 39.26], [-6.36, -3.01, 37.98], [-5.48, 0.76, 37.33], [-8.0, -4.65, 36.75], [-5.98, -11.42, 36.57], [-7.19, -0.95, 36.06], [-3.58, -0.22, 35.5], [-9.15, -2.86, 34.98], [-7.15, -9.62, 34.8], [-5.29, -1.94, 34.23], [-4.42, 1.81, 33.58], [-5.2, -10.6, 32.21], [-7.24, -3.97, 31.76], [-2.45, 0.88, 30.93], [-6.28, -0.02, 31.14], [-8.93, -5.58, 30.37], [-8.14, -1.91, 29.93], [-3.67, 2.57, 29.15], [-4.42, -1.14, 29.49], [-9.83, -3.64, 28.57], [-6.1, -2.58, 28.13]], "relaxed_positions_A": [[-8.74, -2.18, 6.73], [-6.56, -4.36, 7.66], [-8.74, -4.37, 9.21], [-6.56, -2.18, 9.21], [-8.74, -2.18, 10.74], [-6.55, -4.37, 11.76], [-8.73, -2.18, 13.67], [-6.55, -4.37, 14.71], [-8.73, -4.37, 16.25], [-6.55, -2.18, 16.25], [-8.73, -2.18, 17.8], [-6.55, -4.37, 18.84], [-8.73, -2.18, 20.75], [-6.55, -4.37, 21.79], [-8.74, -4.36, 23.33], [-6.54, -2.18, 23.35], [-8.73, -2.19, 24.88], [-6.59, -4.66, 25.89], [-8.74, 2.19, 6.73], [-6.56, 0.0, 7.66], [-8.74, -0.0, 9.21], [-6.56, 2.18, 9.21], [-8.74, 2.18, 10.74], [-6.55, 0.0, 11.76], [-8.73, 2.18, 13.67], [-6.55, 0.0, 14.71], [-8.73, 0.0, 16.25], [-6.55, 2.18, 16.25], [-8.73, 2.18, 17.8], [-6.55, 0.0, 18.84], [-8.73, 2.18, 20.75], [-6.55, 0.0, 21.79], [-8.73, 0.01, 23.36], [-6.55, 2.18, 23.34], [-8.73, 2.23, 24.86], [-6.43, -0.01, 25.97], [-8.74, 6.55, 6.73], [-6.56, 4.37, 7.66], [-8.74, 4.36, 9.21], [-6.56, 6.55, 9.21], [-8.74, 6.55, 10.74], [-6.55, 4.37, 11.76], [-8.73, 6.55, 13.67], [-6.55, 4.37, 14.71], [-8.73, 4.37, 16.25], [-6.55, 6.55, 16.25], [-8.73, 6.55, 17.8], [-6.55, 4.37, 18.84], [-8.73, 6.55, 20.75], [-6.53, 4.36, 21.76], [-8.71, 4.37, 23.28], [-6.54, 6.54, 23.3], [-8.72, 6.57, 24.83], [-6.59, 4.36, 26.01], [-4.37, -6.54, 6.73], [-10.92, 0.0, 7.66], [-4.38, -8.73, 9.21], [-2.19, -6.55, 9.21], [-4.37, -6.55, 10.74], [-10.91, 0.0, 11.76], [-4.37, -6.55, 13.67], [-10.91, 0.0, 14.71], [-4.37, -8.73, 16.25], [-2.18, -6.55, 16.25], [-4.37, -6.55, 17.8], [-10.91, 0.0, 18.84], [-4.37, -6.55, 20.75], [-10.91, 0.0, 21.79], [-4.39, -8.75, 23.29], [-2.18, -6.54, 23.33], [-4.4, -6.58, 24.83], [-11.1, 0.07, 25.9], [-4.37, -2.18, 6.73], [-2.19, -4.36, 7.66], [-4.38, -4.37, 9.21], [-2.19, -2.18, 9.21], [-4.37, -2.18, 10.74], [-2.18, -4.37, 11.76], [-4.37, -2.18, 13.67], [-2.18, -4.37, 14.71], [-4.37, -4.37, 16.25], [-2.18, -2.18, 16.25], [-4.37, -2.18, 17.8], [-2.18, -4.37, 18.84], [-4.37, -2.18, 20.75], [-2.18, -4.36, 21.76], [-4.36, -4.36, 23.33], [-2.17, -2.16, 23.27], [-4.31, -2.17, 24.84], [-1.99, -4.09, 25.83], [-4.37, 2.19, 6.73], [-2.19, 0.0, 7.66], [-4.38, -0.0, 9.21], [-2.19, 2.18, 9.21], [-4.37, 2.18, 10.74], [-2.18, 0.0, 11.76], [-4.37, 2.18, 13.67], [-2.18, 0.0, 14.71], [-4.37, 0.0, 16.25], [-2.18, 2.18, 16.25], [-4.37, 2.18, 17.8], [-2.18, 0.0, 18.84], [-4.37, 2.18, 20.75], [-2.18, 0.03, 21.75], [-4.36, 0.0, 23.32], [-2.2, 2.18, 23.34], [-4.37, 2.17, 24.91], [-2.16, -0.02, 25.99], [-8.74, -6.54, 6.73], [-6.56, -8.73, 7.66], [-4.38, 4.36, 9.21], [-6.56, -6.55, 9.21], [-8.74, -6.55, 10.74], [-6.55, -8.73, 11.76], [-8.73, -6.55, 13.67], [-6.55, -8.73, 14.71], [-4.37, 4.37, 16.25], [-6.55, -6.55, 16.25], [-8.73, -6.55, 17.8], [-6.55, -8.73, 18.84], [-8.73, -6.55, 20.75], [-6.57, -8.76, 21.76], [-4.37, 4.35, 23.35], [-6.58, -6.58, 23.29], [-8.76, -6.56, 24.86], [-6.53, -8.79, 26.03], [-4.37, -10.91, 6.73], [-10.92, -4.36, 7.66], [-0.01, -0.0, 9.21], [-10.92, -2.18, 9.21], [-4.37, -10.91, 10.74], [-10.91, -4.37, 11.76], [-4.37, -10.91, 13.67], [-10.91, -4.37, 14.71], [0.0, 0.0, 16.25], [-10.91, -2.18, 16.25], [-4.37, -10.91, 17.8], [-10.91, -4.37, 18.84], [-4.37, -10.91, 20.75], [-10.91, -4.36, 21.77], [-0.0, 0.02, 23.29], [-10.9, -2.18, 23.33], [-4.38, -10.93, 24.86], [-11.03, -4.43, 25.87], [-7.37, -6.94, 49.37], [-3.53, -6.0, 48.84], [-11.84, -5.59, 48.0], [-2.53, -2.07, 48.07], [-5.24, -7.71, 47.54], [-4.54, -4.09, 46.99], [-4.24, -12.54, 46.3], [-9.56, 5.44, 46.3], [-6.21, -5.78, 45.68], [-2.47, -4.93, 45.08], [-1.78, -1.33, 43.76], [-11.09, -4.84, 43.12], [-3.42, -2.97, 42.53], [-4.31, -6.83, 42.35], [-8.44, 6.55, 41.84], [-6.28, -8.73, 41.28], [-1.66, -4.09, 40.76], [-5.48, -5.03, 40.58], [-0.71, -0.26, 40.01], [-7.12, -6.69, 39.36], [-3.46, -5.92, 38.08], [-2.58, -2.15, 37.44], [-5.1, -7.56, 36.85], [-11.81, -5.6, 36.67], [-4.3, -3.86, 36.17], [-9.41, 5.6, 35.61], [-6.25, -5.77, 35.09], [-4.25, -12.53, 34.9], [-2.39, -4.85, 34.34], [-1.52, -1.1, 33.69], [-11.01, -4.77, 32.32], [-4.33, -6.82, 31.71], [-8.31, 6.67, 31.09], [-3.44, -3.06, 31.25], [-6.04, -8.53, 30.42], [-5.32, -4.88, 29.93], [-0.71, -0.3, 29.33], [-1.63, -4.14, 29.56], [-7.04, -6.57, 28.58], [-3.18, -5.65, 28.08], [-4.46, -9.85, 49.37], [-9.35, -0.18, 48.84], [-8.93, -8.51, 48.0], [-8.35, 3.75, 48.07], [-11.06, -1.89, 47.54], [-10.36, 1.73, 46.99], [-10.06, -6.72, 46.3], [-6.65, 2.53, 46.3], [-3.3, -8.69, 45.68], [-8.29, 0.89, 45.08], [-7.6, 4.49, 43.76], [-8.18, -7.75, 43.12], [-9.24, 2.85, 42.53], [-10.13, -1.01, 42.35], [-5.53, 3.64, 41.84], [-12.1, -2.91, 41.28], [-7.48, 1.73, 40.76], [-11.3, 0.79, 40.58], [-6.53, 5.56, 40.01], [-4.21, -9.6, 39.36], [-9.28, -0.1, 38.08], [-8.4, 3.67, 37.44], [-10.92, -1.74, 36.85], [-8.9, -8.51, 36.67], [-10.12, 1.96, 36.17], [-6.5, 2.69, 35.61], [-3.34, -8.68, 35.09], [-10.07, -6.71, 34.9], [-8.21, 0.97, 34.34], [-7.34, 4.73, 33.69], [-8.07, -7.68, 32.33], [-10.19, -0.97, 31.79], [-5.37, 3.79, 31.11], [-9.3, 2.79, 31.27], [-11.82, -2.71, 30.44], [-11.14, 0.9, 29.96], [-6.53, 5.53, 29.34], [-7.44, 1.79, 29.6], [-4.09, -9.53, 28.58], [-8.83, 0.17, 28.12], [-10.28, -4.03, 49.37], [-6.44, -3.09, 48.84], [-6.02, -11.42, 48.0], [-5.44, 0.84, 48.07], [-8.15, -4.8, 47.54], [-7.45, -1.18, 46.99], [-7.15, -9.63, 46.3], [-3.74, -0.38, 46.3], [-9.12, -2.87, 45.68], [-5.38, -2.02, 45.08], [-4.69, 1.58, 43.76], [-5.27, -10.66, 43.12], [-6.33, -0.06, 42.53], [-7.22, -3.92, 42.35], [-2.62, 0.73, 41.84], [-9.19, -5.82, 41.28], [-4.57, -1.18, 40.76], [-8.39, -2.12, 40.58], [-3.62, 2.65, 40.01], [-10.03, -3.78, 39.36], [-6.37, -3.01, 38.08], [-5.49, 0.76, 37.44], [-8.01, -4.65, 36.85], [-5.99, -11.42, 36.67], [-7.21, -0.95, 36.17], [-3.59, -0.22, 35.61], [-9.16, -2.86, 35.09], [-7.16, -9.62, 34.9], [-5.3, -1.94, 34.34], [-4.43, 1.82, 33.69], [-5.18, -10.57, 32.32], [-7.22, -3.93, 31.79], [-2.46, 0.88, 31.11], [-6.34, -0.08, 31.24], [-8.94, -5.58, 30.45], [-8.14, -1.91, 29.91], [-3.64, 2.59, 29.33], [-4.44, -1.17, 29.61], [-9.86, -3.64, 28.63], [-6.05, -2.57, 28.14]], "largest_force_eV_per_A": 0.043}, "run_times": ["structure search with the learned potential PET-MAD and D3 (264 atoms): 382 s on 16 vCPUs (Intel Xeon).", "r²SCAN+rVV10 potentials and edges of a bulk crystal in our DFT code, 2 runs (6 to 10 atoms): 4 to 6 s each on 16 vCPUs (AMD EPYC).", "HSE06 band edges of a bulk crystal in our DFT code, 2 runs (6 to 10 atoms): 12 to 19 s each on 16 vCPUs (AMD EPYC).", "r²SCAN+rVV10 relaxation of a slab in our DFT code (264 atoms): 1,081 s on 60 vCPUs (Intel Xeon).", "r²SCAN+rVV10 single point of a slab in our DFT code (264 atoms): 706 s on 60 vCPUs (Intel Xeon).", "r²SCAN+rVV10 relaxation of a slab in our DFT code, 2 runs (120 to 144 atoms): 205 to 544 s each on 16 vCPUs (Intel Xeon).", "r²SCAN+rVV10 single point of a slab in our DFT code, 2 runs (120 to 144 atoms): 55 to 101 s each on 16 vCPUs (Intel Xeon).", "r²SCAN+rVV10 relaxation of a slab in our DFT code, with no result as it stopped with an error, 2 runs: 3,594 to 4,214 s each on 16 vCPUs (Intel Xeon).", "r²SCAN+rVV10 single point of a slab in our DFT code, with no result as it stopped with an error, 2 runs: 737 to 775 s each on 16 vCPUs (Intel Xeon)."]}